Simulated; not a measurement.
{"series": "Selective deposition: Hf(MeCp)₂Me(OMe) [methoxo(methyl)bis(methylcyclopentadienyl)hafnium] on a layer of SiMe₂(NMe₂)₂ [bis(dimethylamino)dimethylsilane] on each surface", "what_changes": "the surface", "about": "These values are gathered from the members' own records, and the series may have further members that aren't given here. A pair of members is compared in the methods that have both. The methods disagree on it if two put it in opposite orders, each by more than any stated margin, and it's otherwise too close to tell if one is within that margin. Signs are counted likewise. A percentage is null where the mean size is within the margin. Agreement between methods doesn't show that they're right.", "quantities": [{"quantity": "the whole precursor's adsorption energy on the full layer, in eV", "methods_and_checks": ["Plane-wave PAW DFT on slabs in the DFT code. Learned potentials proposed the structures, r²SCAN+rVV10 converged them, and any other method is a single point on those. Energies have no zero-point terms. Each member has the fastest of its searched reactions, by transition-state theory at 250 °C and 10 Pa, so the sort can change along the series. A product can fall back until its by-product leaves, or until a further step uses it up, which is assumed to take a second. An H atom that splits off an arriving molecule on a metal is assumed not to return. The layer is one packing in a small periodic cell, on an ideal slab, and a missing molecule repeats in every cell. A real layer has a range of gaps, and boundaries and dirt, and can spread aside to make room. A co-reactant can also change it, as by hydrolysing a silane's remaining ligands. So these numbers don't say whether a real film grows. No barrier in a layer has been checked against a measurement. Forty cases on layers were searched again, from another seed and with twice the effort. In r²SCAN+rVV10, 76 bound states moved by 0.06 eV on average (5% of the binding), and three were lower by 0.2 to 0.9 eV. 126 reactions' tops moved by 0.15 eV (13% of their mean distance from the gas's level): 12 were lower by 0.2 to 1.3 eV, and 14 higher by 0.2 to 1.0. So the fastest rate at 250 °C moved over a hundredfold on 17 of 75 faces. Both searches share their potentials and their rules for sites, and can miss the same path. These are calculated steps on ideal slabs, and no forecast of whether or where a film grows, even where the methods agree. A rule that we built on such steps called 22 of 50 published cases of selective deposition rightly (44%), where always saying “no selectivity” gets 25."], "members": [{"member": "amorphous HfO₂ with 6.7 OH per nm²", "r²SCAN+rVV10": -0.7, "rev-vdW-DF2": -0.57, "optB88-vdW": -0.98, "HSE06-D3(BJ)": -0.84, "ωB97M-V": -0.86}, {"member": "amorphous SiO₂ with 4.1 OH per nm²", "r²SCAN+rVV10": -0.91, "rev-vdW-DF2": -0.88, "optB88-vdW": -1.28, "HSE06-D3(BJ)": -1.01, "ωB97M-V": -1.06}, {"member": "bare Ru(0001)", "r²SCAN+rVV10": -0.82, "rev-vdW-DF2": -0.7, "optB88-vdW": -1.01}, {"member": "bare W(110)", "r²SCAN+rVV10": -0.79, "rev-vdW-DF2": -0.67, "optB88-vdW": -0.97}], "agreement": {"margin": 0.1, "all methods": {"on_each_member's_sign": {"agree": 4, "disagree": 0}, "on_each_pair's_order": {"agree": 2, "disagree": 0, "too_close_to_tell": 4}}, "rev-vdW-DF2 against r²SCAN+rVV10": {"on_each_member's_sign": {"agree": 4, "disagree": 0}, "on_each_pair's_order": {"agree": 3, "disagree": 0, "too_close_to_tell": 3}, "mean_difference": 0.1, "mean_absolute_difference_as_percent_of_the_mean_size": 12.4, "mean_absolute_difference_in_changes_between_members_as_percent_of_their_mean_size": 45.5}, "optB88-vdW against r²SCAN+rVV10": {"on_each_member's_sign": {"agree": 4, "disagree": 0}, "on_each_pair's_order": {"agree": 2, "disagree": 0, "too_close_to_tell": 4}, "mean_difference": -0.255, "mean_absolute_difference_as_percent_of_the_mean_size": 31.7, "mean_absolute_difference_in_changes_between_members_as_percent_of_their_mean_size": 100.0}, "HSE06-D3(BJ) against r²SCAN+rVV10": {"on_each_member's_sign": {"agree": 2, "disagree": 0}, "on_each_pair's_order": {"agree": 1, "disagree": 0}, "mean_difference": -0.12, "mean_absolute_difference_as_percent_of_the_mean_size": 14.9, "mean_absolute_difference_in_changes_between_members_as_percent_of_their_mean_size": 19.0}, "ωB97M-V against r²SCAN+rVV10": {"on_each_member's_sign": {"agree": 2, "disagree": 0}, "on_each_pair's_order": {"agree": 1, "disagree": 0}, "mean_difference": -0.155, "mean_absolute_difference_as_percent_of_the_mean_size": 19.3, "mean_absolute_difference_in_changes_between_members_as_percent_of_their_mean_size": 4.8}}}, {"quantity": "the energy of the fastest reaction's top on the full layer, from the reactants, in eV", "methods_and_checks": ["Plane-wave PAW DFT on slabs in the DFT code. Learned potentials proposed the structures, r²SCAN+rVV10 converged them, and any other method is a single point on those. Energies have no zero-point terms. Each member has the fastest of its searched reactions, by transition-state theory at 250 °C and 10 Pa, so the sort can change along the series. A product can fall back until its by-product leaves, or until a further step uses it up, which is assumed to take a second. An H atom that splits off an arriving molecule on a metal is assumed not to return. The layer is one packing in a small periodic cell, on an ideal slab, and a missing molecule repeats in every cell. A real layer has a range of gaps, and boundaries and dirt, and can spread aside to make room. A co-reactant can also change it, as by hydrolysing a silane's remaining ligands. So these numbers don't say whether a real film grows. No barrier in a layer has been checked against a measurement. Forty cases on layers were searched again, from another seed and with twice the effort. In r²SCAN+rVV10, 76 bound states moved by 0.06 eV on average (5% of the binding), and three were lower by 0.2 to 0.9 eV. 126 reactions' tops moved by 0.15 eV (13% of their mean distance from the gas's level): 12 were lower by 0.2 to 1.3 eV, and 14 higher by 0.2 to 1.0. So the fastest rate at 250 °C moved over a hundredfold on 17 of 75 faces. Both searches share their potentials and their rules for sites, and can miss the same path. These are calculated steps on ideal slabs, and no forecast of whether or where a film grows, even where the methods agree. A rule that we built on such steps called 22 of 50 published cases of selective deposition rightly (44%), where always saying “no selectivity” gets 25."], "members": [{"member": "amorphous HfO₂ with 6.7 OH per nm²", "note": "O–H* + Hf(MeCp)₂Me(OMe) → O–Hf(MeCp)₂Me* + MeOH. Its top is a constrained structure, and no saddle. Its product has no bond to the surface, and may desorb. Somewhere on its path other bonds changed too, or an inhibitor was pushed up.", "r²SCAN+rVV10": 1.18, "rev-vdW-DF2": 1.37, "optB88-vdW": 0.88, "HSE06-D3(BJ)": 1.09, "ωB97M-V": 0.95}, {"member": "amorphous SiO₂ with 4.1 OH per nm²", "note": "O–H* + Hf(MeCp)₂Me(OMe) → O–Hf(MeCp)₂(OMe)* + CH₄.", "r²SCAN+rVV10": 0.6, "rev-vdW-DF2": 0.66, "optB88-vdW": 0.27, "HSE06-D3(BJ)": 0.62, "ωB97M-V": 0.56}, {"member": "bare Ru(0001)", "note": "Hf(MeCp)₂Me(OMe) → C₁₄H₁₉HfO* + H*, by C–H scission. Somewhere on its path inhibitors have moved across the face, with no barrier calculated for that.", "r²SCAN+rVV10": 0.84, "rev-vdW-DF2": 1.11, "optB88-vdW": 0.73}, {"member": "bare W(110)", "note": "Hf(MeCp)₂Me(OMe) → C₁₄H₁₉HfO* + H*, by C–H scission. Somewhere on its path inhibitors have moved across the face, with no barrier calculated for that.", "r²SCAN+rVV10": 0.53, "rev-vdW-DF2": 0.67, "optB88-vdW": 0.47}], "agreement": {"margin": 0.1, "all methods": {"on_each_member's_sign": {"agree": 4, "disagree": 0}, "on_each_pair's_order": {"agree": 5, "disagree": 0, "too_close_to_tell": 1}}, "rev-vdW-DF2 against r²SCAN+rVV10": {"on_each_member's_sign": {"agree": 4, "disagree": 0}, "on_each_pair's_order": {"agree": 5, "disagree": 0, "too_close_to_tell": 1}, "mean_difference": 0.165, "mean_absolute_difference_as_percent_of_the_mean_size": 21.0, "mean_absolute_difference_in_changes_between_members_as_percent_of_their_mean_size": 31.1}, "optB88-vdW against r²SCAN+rVV10": {"on_each_member's_sign": {"agree": 4, "disagree": 0}, "on_each_pair's_order": {"agree": 5, "disagree": 0, "too_close_to_tell": 1}, "mean_difference": -0.2, "mean_absolute_difference_as_percent_of_the_mean_size": 25.4, "mean_absolute_difference_in_changes_between_members_as_percent_of_their_mean_size": 45.7}, "HSE06-D3(BJ) against r²SCAN+rVV10": {"on_each_member's_sign": {"agree": 2, "disagree": 0}, "on_each_pair's_order": {"agree": 1, "disagree": 0}, "mean_difference": -0.035, "mean_absolute_difference_as_percent_of_the_mean_size": 6.2, "mean_absolute_difference_in_changes_between_members_as_percent_of_their_mean_size": 19.0}, "ωB97M-V against r²SCAN+rVV10": {"on_each_member's_sign": {"agree": 2, "disagree": 0}, "on_each_pair's_order": {"agree": 1, "disagree": 0}, "mean_difference": -0.135, "mean_absolute_difference_as_percent_of_the_mean_size": 15.2, "mean_absolute_difference_in_changes_between_members_as_percent_of_their_mean_size": 32.8}}}, {"quantity": "the whole precursor's adsorption energy on the layer with one molecule missing, in eV", "methods_and_checks": ["Plane-wave PAW DFT on slabs in the DFT code. Learned potentials proposed the structures, r²SCAN+rVV10 converged them, and any other method is a single point on those. Energies have no zero-point terms. Each member has the fastest of its searched reactions, by transition-state theory at 250 °C and 10 Pa, so the sort can change along the series. A product can fall back until its by-product leaves, or until a further step uses it up, which is assumed to take a second. An H atom that splits off an arriving molecule on a metal is assumed not to return. The layer is one packing in a small periodic cell, on an ideal slab, and a missing molecule repeats in every cell. A real layer has a range of gaps, and boundaries and dirt, and can spread aside to make room. A co-reactant can also change it, as by hydrolysing a silane's remaining ligands. So these numbers don't say whether a real film grows. No barrier in a layer has been checked against a measurement. Forty cases on layers were searched again, from another seed and with twice the effort. In r²SCAN+rVV10, 76 bound states moved by 0.06 eV on average (5% of the binding), and three were lower by 0.2 to 0.9 eV. 126 reactions' tops moved by 0.15 eV (13% of their mean distance from the gas's level): 12 were lower by 0.2 to 1.3 eV, and 14 higher by 0.2 to 1.0. So the fastest rate at 250 °C moved over a hundredfold on 17 of 75 faces. Both searches share their potentials and their rules for sites, and can miss the same path. These are calculated steps on ideal slabs, and no forecast of whether or where a film grows, even where the methods agree. A rule that we built on such steps called 22 of 50 published cases of selective deposition rightly (44%), where always saying “no selectivity” gets 25."], "members": [{"member": "amorphous HfO₂ with 6.7 OH per nm²", "r²SCAN+rVV10": -1.4, "rev-vdW-DF2": -1.23, "optB88-vdW": -1.71, "HSE06-D3(BJ)": -1.67, "ωB97M-V": -1.55}, {"member": "amorphous SiO₂ with 4.1 OH per nm²", "r²SCAN+rVV10": -0.93, "rev-vdW-DF2": -0.86, "optB88-vdW": -1.25, "HSE06-D3(BJ)": -1.03, "ωB97M-V": -1.05}, {"member": "bare Ru(0001)", "r²SCAN+rVV10": -1.43, "rev-vdW-DF2": -1.14, "optB88-vdW": -1.31}, {"member": "bare W(110)", "r²SCAN+rVV10": -1.98, "rev-vdW-DF2": -1.49, "optB88-vdW": -1.45}], "agreement": {"margin": 0.1, "all methods": {"on_each_member's_sign": {"agree": 4, "disagree": 0}, "on_each_pair's_order": {"agree": 3, "disagree": 1, "too_close_to_tell": 2}}, "rev-vdW-DF2 against r²SCAN+rVV10": {"on_each_member's_sign": {"agree": 4, "disagree": 0}, "on_each_pair's_order": {"agree": 5, "disagree": 0, "too_close_to_tell": 1}, "mean_difference": 0.255, "mean_absolute_difference_as_percent_of_the_mean_size": 17.8, "mean_absolute_difference_in_changes_between_members_as_percent_of_their_mean_size": 43.4}, "optB88-vdW against r²SCAN+rVV10": {"on_each_member's_sign": {"agree": 4, "disagree": 0}, "on_each_pair's_order": {"agree": 3, "disagree": 1, "too_close_to_tell": 2}, "mean_difference": 0.005, "mean_absolute_difference_as_percent_of_the_mean_size": 22.3, "mean_absolute_difference_in_changes_between_members_as_percent_of_their_mean_size": 93.7}, "HSE06-D3(BJ) against r²SCAN+rVV10": {"on_each_member's_sign": {"agree": 2, "disagree": 0}, "on_each_pair's_order": {"agree": 1, "disagree": 0}, "mean_difference": -0.185, "mean_absolute_difference_as_percent_of_the_mean_size": 15.9, "mean_absolute_difference_in_changes_between_members_as_percent_of_their_mean_size": 36.2}, "ωB97M-V against r²SCAN+rVV10": {"on_each_member's_sign": {"agree": 2, "disagree": 0}, "on_each_pair's_order": {"agree": 1, "disagree": 0}, "mean_difference": -0.135, "mean_absolute_difference_as_percent_of_the_mean_size": 11.6, "mean_absolute_difference_in_changes_between_members_as_percent_of_their_mean_size": 6.4}}}, {"quantity": "the energy of the fastest reaction's top on the layer with one molecule missing, from the reactants, in eV", "methods_and_checks": ["Plane-wave PAW DFT on slabs in the DFT code. Learned potentials proposed the structures, r²SCAN+rVV10 converged them, and any other method is a single point on those. Energies have no zero-point terms. Each member has the fastest of its searched reactions, by transition-state theory at 250 °C and 10 Pa, so the sort can change along the series. A product can fall back until its by-product leaves, or until a further step uses it up, which is assumed to take a second. An H atom that splits off an arriving molecule on a metal is assumed not to return. The layer is one packing in a small periodic cell, on an ideal slab, and a missing molecule repeats in every cell. A real layer has a range of gaps, and boundaries and dirt, and can spread aside to make room. A co-reactant can also change it, as by hydrolysing a silane's remaining ligands. So these numbers don't say whether a real film grows. No barrier in a layer has been checked against a measurement. Forty cases on layers were searched again, from another seed and with twice the effort. In r²SCAN+rVV10, 76 bound states moved by 0.06 eV on average (5% of the binding), and three were lower by 0.2 to 0.9 eV. 126 reactions' tops moved by 0.15 eV (13% of their mean distance from the gas's level): 12 were lower by 0.2 to 1.3 eV, and 14 higher by 0.2 to 1.0. So the fastest rate at 250 °C moved over a hundredfold on 17 of 75 faces. Both searches share their potentials and their rules for sites, and can miss the same path. These are calculated steps on ideal slabs, and no forecast of whether or where a film grows, even where the methods agree. A rule that we built on such steps called 22 of 50 published cases of selective deposition rightly (44%), where always saying “no selectivity” gets 25."], "members": [{"member": "amorphous HfO₂ with 6.7 OH per nm²", "note": "O–H* + Hf(MeCp)₂Me(OMe) → O–Hf(MeCp)₂Me* + MeOH.", "r²SCAN+rVV10": -0.36, "rev-vdW-DF2": -0.11, "optB88-vdW": -0.61, "HSE06-D3(BJ)": -0.58, "ωB97M-V": -0.53}, {"member": "amorphous SiO₂ with 4.1 OH per nm²", "note": "O–H* + Hf(MeCp)₂Me(OMe) → O–Hf(MeCp)₂Me* + MeOH.", "r²SCAN+rVV10": -0.18, "rev-vdW-DF2": 0.0, "optB88-vdW": -0.44, "HSE06-D3(BJ)": -0.26, "ωB97M-V": -0.37}, {"member": "bare Ru(0001)", "note": "Hf(MeCp)₂Me(OMe) → C₁₄H₁₉HfO* + H*, by C–H scission.", "r²SCAN+rVV10": -0.9, "rev-vdW-DF2": -0.6, "optB88-vdW": -0.75}, {"member": "bare W(110)", "note": "No further reaction was searched, since in the learned potential the precursor reacts freely with the face itself. The products of scission of its Hf–Me bond didn't keep their bonds as DFT relaxed them."}], "agreement": {"margin": 0.1, "all methods": {"on_each_member's_sign": {"agree": 2, "disagree": 0, "too_close_to_tell": 1}, "on_each_pair's_order": {"agree": 3, "disagree": 0}}, "rev-vdW-DF2 against r²SCAN+rVV10": {"on_each_member's_sign": {"agree": 2, "disagree": 0, "too_close_to_tell": 1}, "on_each_pair's_order": {"agree": 3, "disagree": 0}, "mean_difference": 0.243, "mean_absolute_difference_as_percent_of_the_mean_size": 50.7, "mean_absolute_difference_in_changes_between_members_as_percent_of_their_mean_size": 16.7}, "optB88-vdW against r²SCAN+rVV10": {"on_each_member's_sign": {"agree": 3, "disagree": 0}, "on_each_pair's_order": {"agree": 3, "disagree": 0}, "mean_difference": -0.12, "mean_absolute_difference_as_percent_of_the_mean_size": 45.8, "mean_absolute_difference_in_changes_between_members_as_percent_of_their_mean_size": 56.9}, "HSE06-D3(BJ) against r²SCAN+rVV10": {"on_each_member's_sign": {"agree": 2, "disagree": 0}, "on_each_pair's_order": {"agree": 1, "disagree": 0}, "mean_difference": -0.15, "mean_absolute_difference_as_percent_of_the_mean_size": 55.6, "mean_absolute_difference_in_changes_between_members_as_percent_of_their_mean_size": 77.8}, "ωB97M-V against r²SCAN+rVV10": {"on_each_member's_sign": {"agree": 2, "disagree": 0}, "on_each_pair's_order": {"agree": 1, "disagree": 0}, "mean_difference": -0.18, "mean_absolute_difference_as_percent_of_the_mean_size": 66.7, "mean_absolute_difference_in_changes_between_members_as_percent_of_their_mean_size": 11.1}}}]}